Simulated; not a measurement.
{"series": "Adsorption of the hydrides of C, N, O and F on a free monolayer of WS₂", "what_changes": "the element", "about": "These values are gathered from the members' own records, and the series may have further members that aren't given here. A pair of members is compared in the methods that have both. The methods disagree on it if two put it in opposite orders, each by more than any stated margin, and it's otherwise too close to tell if one is within that margin. Signs are counted likewise. A percentage is null where the mean size is within the margin. Agreement between methods doesn't show that they're right.", "quantities": [{"quantity": "adsorption energy, in eV", "methods_and_checks": ["Plane-wave PAW DFT, with one adsorbate in a periodic slab's cell. A learned potential proposed the poses, r²SCAN+rVV10 relaxed the best, and the other functionals took its lowest structure, which they relaxed again on metals and left as it was elsewhere, so another form may be lower in them. Each value is for the lowest structure found in which the adsorbate stays whole, counted from the clean slab and the free adsorbate, and is negative for binding. A member that reacted in every start, or in effect in its lowest structure, is missing. Reactions weren't searched for and no barrier was calculated, so a member with no remark on a lower product may be only metastable too. Members can also differ in their cell, as each one's coverage shows, and unlike surfaces in their slab's thickness and in how fully they're ended."], "members": [{"member": "CH4", "note": "0.7 per nm²; no bond to the surface; its class is unchecked against measurements", "r²SCAN+rVV10": -0.12, "rev-vdW-DF2": -0.12, "RPBE-D3": -0.15, "HSE06-D3": -0.18, "ωB97M-V": -0.14}, {"member": "NH3", "note": "0.7 per nm²; no bond to the surface; its class is unchecked against measurements", "r²SCAN+rVV10": -0.16, "rev-vdW-DF2": -0.16, "RPBE-D3": -0.15, "HSE06-D3": -0.19, "ωB97M-V": -0.17}, {"member": "H2O", "note": "0.7 per nm²; no bond to the surface; its class is unchecked against measurements", "r²SCAN+rVV10": -0.14, "rev-vdW-DF2": -0.13, "RPBE-D3": -0.15, "HSE06-D3": -0.17, "ωB97M-V": -0.14}, {"member": "HF", "note": "0.7 per nm²; hydrogen-bonded; its class is unchecked against measurements", "r²SCAN+rVV10": -0.15, "rev-vdW-DF2": -0.14, "RPBE-D3": -0.15, "HSE06-D3": -0.16, "ωB97M-V": -0.13}], "agreement": {"margin": 0.05, "all methods": {"on_each_member's_sign": {"agree": 4, "disagree": 0}, "on_each_pair's_order": {"agree": 0, "disagree": 0, "too_close_to_tell": 6}}, "rev-vdW-DF2 against r²SCAN+rVV10": {"on_each_member's_sign": {"agree": 4, "disagree": 0}, "on_each_pair's_order": {"agree": 0, "disagree": 0, "too_close_to_tell": 6}, "mean_difference": 0.005, "mean_absolute_difference_as_percent_of_the_mean_size": 3.5, "mean_absolute_difference_in_changes_between_members_as_percent_of_their_mean_size": null}, "RPBE-D3 against r²SCAN+rVV10": {"on_each_member's_sign": {"agree": 4, "disagree": 0}, "on_each_pair's_order": {"agree": 0, "disagree": 0, "too_close_to_tell": 6}, "mean_difference": -0.0075, "mean_absolute_difference_as_percent_of_the_mean_size": 8.8, "mean_absolute_difference_in_changes_between_members_as_percent_of_their_mean_size": null}, "HSE06-D3 against r²SCAN+rVV10": {"on_each_member's_sign": {"agree": 4, "disagree": 0}, "on_each_pair's_order": {"agree": 0, "disagree": 0, "too_close_to_tell": 6}, "mean_difference": -0.0325, "mean_absolute_difference_as_percent_of_the_mean_size": 22.8, "mean_absolute_difference_in_changes_between_members_as_percent_of_their_mean_size": null}, "ωB97M-V against r²SCAN+rVV10": {"on_each_member's_sign": {"agree": 4, "disagree": 0}, "on_each_pair's_order": {"agree": 0, "disagree": 0, "too_close_to_tell": 6}, "mean_difference": -0.0025, "mean_absolute_difference_as_percent_of_the_mean_size": 8.8, "mean_absolute_difference_in_changes_between_members_as_percent_of_their_mean_size": null}}}]}